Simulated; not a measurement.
{"material": "I-42m Cu₂ZnSiTe₄(001) on Cmc2₁ Al₄CO₄(010)", "family": "junctions of semiconductors and insulators", "design": {"substrate": "Al4CO4", "film": "Cu2ZnSiTe4", "fit": 1}, "method": "One abrupt interface between two stoichiometric slabs in vacuum, at 0 K, with the film strained to the substrate. Indices are on the axes of each space group's standard setting. Each crystal was relaxed beforehand in r²SCAN+rVV10 in VASP. The learned potential PET-MAD ranked its faces and endings, and with D3 chose the arrangement, and but for magnetic metals and some other magnets set the film's thinning and inner displacements and each slab's far face, which DFT holds as they are. r²SCAN+rVV10 in our DFT code (PAW, 480 eV, dipole correction) relaxed up to 6 Å on each side of the interface, and the same atoms of each slab alone, for up to three pairs of endings. The values are those of the pair with the highest work of separation less the cost of its two cuts, which is the potential's less what the bare slabs gain in DFT. Band edges are those of the unstrained bulk crystals in HSE06, plus any spin–orbit shift from r²SCAN in VASP, lined up by the atoms' potentials in each slab's middle, and followed to the interface along any field there.", "check_against_measurements": {"summary": "The valence offsets were compared with published measurements on 103 pairs, whatever face was measured, and the conduction offsets on 40, many of them derived from measured gaps. They were 0.91 and 0.93 eV off (root mean square). Half of the valence offsets were within 0.38 eV, but 19 missed by over 1 eV, and the worst by 3.9 eV. Sorted afterwards, those with a face that is said to be made neutral by a partly filled plane, or with a warning of a field, did no better than predicting no change, and those with a gap of over 6 eV were about 1.2 eV off. The work and the dipole are unchecked. About a fifth of the library was added after this comparison: most of its magnets, ordered alloys and semimetals, every crystal of over 24 atoms, and those with Pr, Nd or a noble gas.", "properties": {"valence offset": {"bar": "missed, with a mean error in a change of 0.92 eV, against a bar of 0.35 and 1.76 for predicting no change", "least_change_taken_as_resolved": "0.95 eV"}, "conduction offset": {"bar": "missed, with a mean error in a change of 0.70 eV, against a bar of 0.35 and 1.42 for predicting no change", "least_change_taken_as_resolved": "0.95 eV"}}}, "warnings": ["Nothing tests how far the two crystals would react in time, or whether this interface could be grown. Other faces, endings or oxygen contents can give very different values."], "caution": "Some of these results are doubtful; see the notes after them.", "substrate": {"formula": "Al4CO4", "space_group": "Cmc2_1", "lattice_lengths_A": [5.732, 8.5, 9.073], "face": "(010)", "cells_in_the_ending": 1, "outer_planes_before_relaxing": "O, Al₂C at 1.1 Å, Al at 1.7 Å, AlO₃ at 2.1 Å", "on_the_relaxed_bare_face": "each element's outermost atom lies at a depth of 0.0 Å for O, 0.5 Å for C and 0.8 Å for Al", "hse06_gap_eV": 5.21, "r2scan_rvv10_gap_without_spin_orbit_coupling_eV": 4.27, "spin_orbit_coupling_included": false, "bare_ionisation_energy_eV": 8.25, "bare_electron_affinity_eV": 3.04}, "film": {"formula": "Cu2ZnSiTe4", "space_group": "I-42m", "lattice_lengths_A": [5.952, 5.952, 11.845], "face": "(001)", "cells_in_the_ending": 1, "outer_planes_before_relaxing": "Cu, Te₂ at 1.4 Å, ZnSi at 3.0 Å (the cut goes through a plane of Cu₂, and leaves it partly filled, with Cu)", "on_the_relaxed_bare_face": "each element's outermost atom lies at a depth of 0.0 Å for Cu, 0.3 Å for Te, 1.8 Å for Zn and 1.9 Å for Si", "note": "The lattice lengths are the unstrained crystal's, and the bare levels the strained film's.", "hse06_gap_eV": 0.88, "r2scan_rvv10_gap_without_spin_orbit_coupling_eV": 0.5, "spin_orbit_coupling_included": true, "bare_ionisation_energy_eV": 4.66, "bare_electron_affinity_eV": 3.78}, "fit": "3 cells of Cu₂ZnSiTe₄(001) on 2 of Al₄CO₄(010), with [010] along [100], in 104.0 Å² and 276 atoms; the film is strained by +1.6% and −3.7% in the plane and +1.4% along its normal", "values": {"valence_offset_eV": 4.22, "conduction_offset_eV": -0.11, "work_of_separation_J_per_m2": 0.49, "shortest_distance_across_A": 1.96, "interface_dipole_eV": 0.62, "alignment": "between types I and II, as the two conduction edges are nearly level"}, "standard_errors": {}, "definitions": {"valence_offset_eV": "The film's valence edge less the substrate's.", "conduction_offset_eV": "The film's conduction edge less the substrate's.", "work_of_separation_J_per_m2": "The energy to part the interface into two relaxed slabs, with the film still strained.", "shortest_distance_across_A": "The shortest distance between an atom of the substrate and one of the film.", "interface_dipole_eV": "How far joining raises the film's levels against the substrate's, from where a common vacuum level puts them."}, "search": ["the learned potential PET-MAD, with D3's dispersion, relaxed 32 placings, and has a work of separation of 0.53 J/m² for this one", "Al₄CO₄ ends, before relaxing and in one cell of its face, in O, Al₂C at 1.1 Å, Al at 1.7 Å, AlO₃ at 2.1 Å", "Cu₂ZnSiTe₄ ends, before relaxing and in one cell of its face, in Cu, Te₂ at 1.4 Å, ZnSi at 3.0 Å (the cut goes through a plane of Cu₂, and leaves it partly filled, with Cu)"], "other_endings": [], "bonding": "shortest distance across 1.96 Å (Cu–C, the film's atom first); contacts within 1.17 times their covalent radii and 0.7 Å of both atoms' shortest: Cu–C 1.9 per nm² at 1.96–2.00 Å, Cu–Al 2.9 per nm² at 2.55–2.67 Å", "structure": {"cell_A": [[5.732, 0.0, 0.0], [0.0, 18.146, 0.0], [0.0, 0.0, 60.48]], "symbols": "O C Al Al Al O O Al O O Al O O Al Al Al O C C O Al Al Al O O Al O O Al O O Al Al Al O C C O Al Al Al O O Al O O Al O O Al Al Al O C C O Al Al Al O O Al O O Al O O Al Al Al O C C O Al Al Al O O Al O O Al O O Al Al Al C O O C Al Al Al O O Al O O Al O O Al Al Al O C C O Al Al Al O O Al O O Al O O Al Al Al O C C O Al Al Al O O Al O O Al O O Al Al Al O C C O Al Al Al O O Al O O Al O O Al Al Al O C C O Al Al Al O O Al O O Al O O Al Al Al C O Cu Te Te Zn Si Te Te Cu Cu Te Te Zn Si Te Te Cu Cu Te Te Zn Si Te Te Cu Cu Te Te Zn Si Te Te Cu Cu Te Te Zn Si Te Te Cu Cu Te Te Zn Si Te Te Cu Cu Te Te Zn Si Te Te Cu Cu Te Te Zn Si Te Te Cu Cu Te Te Zn Si Te Te Cu Cu Te Te Zn Si Te Te Cu Cu Te Te Zn Si Te Te Cu Cu Te Te Zn Si Te Te Cu", "substrate_atoms": 180, "positions_from_the_learned_potential_A": [[2.86, 0.69, 7.6], [5.73, 2.74, 8.11], [4.2, 1.73, 8.38], [1.53, 1.73, 8.38], [2.86, 8.58, 9.05], [4.37, 0.25, 9.48], [1.36, 0.25, 9.48], [0.0, 4.03, 9.42], [2.86, 2.65, 9.21], [2.86, 7.09, 10.03], [5.73, 9.03, 10.49], [1.37, 4.74, 10.32], [4.36, 4.73, 10.32], [2.86, 3.7, 10.6], [1.55, 6.36, 11.1], [4.18, 6.36, 11.1], [5.73, 1.39, 11.54], [5.73, 7.39, 11.5], [2.86, 2.95, 12.39], [2.86, 5.92, 12.31], [1.32, 1.9, 12.68], [4.41, 1.9, 12.68], [0.0, 8.34, 13.2], [1.46, 0.3, 13.51], [4.27, 0.3, 13.51], [2.87, 4.53, 13.55], [0.0, 2.71, 13.57], [0.0, 7.24, 14.56], [2.87, 9.06, 14.59], [4.27, 4.84, 14.63], [1.46, 4.84, 14.63], [0.0, 3.8, 14.93], [4.42, 6.43, 15.47], [1.31, 6.43, 15.47], [2.87, 1.41, 15.72], [2.87, 7.48, 15.72], [0.0, 2.94, 16.66], [0.0, 5.94, 16.67], [4.18, 1.9, 16.92], [1.55, 1.9, 16.92], [2.87, 8.34, 17.45], [4.33, 0.3, 17.76], [1.4, 0.3, 17.76], [0.0, 4.53, 17.8], [2.87, 2.71, 17.82], [2.87, 7.24, 18.81], [0.0, 9.06, 18.84], [1.4, 4.84, 18.88], [4.33, 4.84, 18.88], [2.87, 3.8, 19.18], [1.55, 6.43, 19.72], [4.18, 6.43, 19.72], [0.0, 1.41, 19.97], [0.0, 7.48, 19.97], [2.87, 2.94, 20.91], [2.87, 5.94, 20.92], [1.31, 1.9, 21.17], [4.42, 1.9, 21.17], [0.0, 8.34, 21.7], [1.46, 0.3, 22.01], [4.27, 0.3, 22.01], [2.87, 4.53, 22.05], [0.0, 2.71, 22.07], [0.0, 7.24, 23.06], [2.87, 9.06, 23.09], [4.27, 4.84, 23.13], [1.46, 4.84, 23.13], [5.73, 3.79, 23.41], [4.4, 6.44, 23.94], [1.31, 6.43, 23.96], [2.88, 1.38, 24.31], [2.85, 7.49, 24.26], [5.73, 2.85, 25.11], [5.7, 5.95, 25.11], [4.19, 1.83, 25.52], [1.56, 1.83, 25.5], [2.85, 8.23, 26.06], [4.41, 0.23, 26.33], [1.43, 0.22, 26.31], [5.68, 4.49, 26.12], [2.86, 2.56, 26.56], [2.81, 7.19, 27.48], [5.71, 8.62, 27.28], [1.34, 4.8, 27.07], [4.33, 4.78, 27.16], [2.81, 4.01, 27.57], [1.48, 6.22, 28.22], [4.11, 6.21, 28.29], [5.66, 7.26, 28.52], [2.75, 5.17, 28.99], [2.86, 9.77, 7.6], [5.73, 11.82, 8.11], [4.2, 10.8, 8.38], [1.53, 10.8, 8.38], [2.86, 17.65, 9.05], [4.37, 9.32, 9.48], [1.36, 9.32, 9.48], [0.0, 13.1, 9.42], [2.86, 11.72, 9.21], [2.86, 16.16, 10.03], [5.73, 18.1, 10.49], [1.37, 13.81, 10.32], [4.36, 13.81, 10.32], [2.86, 12.77, 10.6], [1.55, 15.44, 11.1], [4.18, 15.43, 11.1], [5.73, 10.47, 11.54], [5.73, 16.46, 11.5], [2.86, 12.02, 12.39], [2.86, 14.99, 12.31], [1.32, 10.97, 12.68], [4.41, 10.97, 12.68], [0.0, 17.41, 13.2], [1.46, 9.37, 13.51], [4.27, 9.37, 13.51], [2.87, 13.6, 13.55], [0.0, 11.78, 13.57], [0.0, 16.32, 14.56], [2.87, 18.14, 14.59], [4.27, 13.91, 14.63], [1.46, 13.91, 14.63], [0.0, 12.87, 14.93], [4.42, 15.5, 15.47], [1.31, 15.5, 15.47], [2.87, 10.48, 15.72], [2.87, 16.55, 15.72], [0.0, 12.02, 16.66], [0.0, 15.02, 16.67], [4.18, 10.97, 16.92], [1.55, 10.97, 16.92], [2.87, 17.41, 17.45], [4.33, 9.37, 17.76], [1.4, 9.37, 17.76], [0.0, 13.6, 17.8], [2.87, 11.78, 17.82], [2.87, 16.32, 18.81], [0.0, 18.14, 18.84], [1.4, 13.91, 18.88], [4.33, 13.91, 18.88], [2.87, 12.87, 19.18], [1.55, 15.5, 19.72], [4.18, 15.5, 19.72], [0.0, 10.48, 19.97], [0.0, 16.55, 19.97], [2.87, 12.02, 20.91], [2.87, 15.02, 20.92], [1.31, 10.97, 21.17], [4.42, 10.97, 21.17], [0.0, 17.41, 21.7], [1.46, 9.37, 22.01], [4.27, 9.37, 22.01], [2.87, 13.6, 22.05], [0.0, 11.78, 22.07], [0.0, 16.32, 23.06], [2.87, 18.14, 23.09], [4.27, 13.91, 23.13], [1.46, 13.91, 23.13], [0.0, 12.86, 23.42], [4.42, 15.51, 23.95], [1.33, 15.51, 23.95], [2.88, 10.44, 24.35], [2.88, 16.56, 24.25], [0.02, 11.92, 25.14], [0.01, 15.01, 25.1], [4.2, 10.89, 25.54], [1.57, 10.89, 25.55], [2.93, 17.33, 26.03], [4.34, 9.27, 26.35], [1.37, 9.28, 26.38], [0.08, 13.56, 26.14], [2.9, 11.64, 26.6], [3.0, 16.3, 27.44], [0.07, 17.77, 27.27], [1.49, 13.91, 27.09], [4.5, 13.85, 27.22], [2.96, 13.11, 27.6], [1.67, 15.36, 28.2], [4.29, 15.34, 28.28], [0.13, 16.36, 28.5], [2.95, 14.34, 28.99], [3.0, 14.99, 52.88], [1.28, 16.63, 52.65], [4.73, 1.27, 52.65], [3.01, 18.02, 51.14], [0.14, 15.0, 51.07], [4.45, 16.46, 49.52], [1.56, 1.44, 49.53], [0.14, 18.02, 48.08], [3.01, 15.0, 48.07], [4.39, 1.34, 46.62], [1.61, 16.56, 46.62], [0.14, 14.99, 45.07], [3.01, 18.02, 45.07], [1.62, 1.34, 43.52], [4.4, 16.55, 43.52], [3.0, 15.0, 42.07], [0.14, 18.02, 42.06], [1.53, 16.46, 40.61], [4.48, 1.44, 40.62], [3.01, 18.02, 39.07], [0.14, 14.99, 39.06], [4.48, 16.46, 37.51], [1.54, 1.43, 37.51], [0.14, 18.02, 36.07], [3.01, 15.0, 36.06], [4.4, 1.36, 34.55], [1.61, 16.6, 34.63], [0.22, 2.85, 32.94], [2.96, 18.04, 32.99], [1.68, 1.31, 31.3], [4.31, 16.53, 31.55], [0.4, 17.66, 29.94], [3.0, 8.94, 52.88], [1.28, 10.58, 52.65], [4.73, 13.36, 52.65], [3.01, 11.97, 51.14], [0.14, 8.95, 51.07], [4.45, 10.41, 49.52], [1.56, 13.54, 49.53], [0.14, 11.98, 48.08], [3.01, 8.95, 48.07], [4.39, 13.44, 46.62], [1.61, 10.51, 46.62], [0.14, 8.94, 45.07], [3.01, 11.97, 45.07], [1.62, 13.44, 43.52], [4.4, 10.5, 43.52], [3.0, 8.95, 42.07], [0.14, 11.97, 42.06], [1.53, 10.41, 40.61], [4.48, 13.53, 40.62], [3.01, 11.97, 39.07], [0.14, 8.94, 39.06], [4.48, 10.41, 37.51], [1.54, 13.53, 37.51], [0.14, 11.98, 36.07], [3.01, 8.95, 36.06], [4.38, 13.4, 34.65], [1.55, 10.47, 34.61], [0.06, 15.06, 33.13], [2.97, 11.93, 33.11], [1.79, 13.65, 31.7], [4.11, 10.37, 31.4], [0.08, 12.04, 31.24], [3.0, 2.89, 52.88], [1.28, 4.53, 52.65], [4.73, 7.31, 52.65], [3.01, 5.92, 51.14], [0.14, 2.9, 51.07], [4.45, 4.36, 49.52], [1.56, 7.49, 49.53], [0.14, 5.93, 48.08], [3.01, 2.9, 48.07], [4.39, 7.39, 46.62], [1.61, 4.46, 46.62], [0.14, 2.9, 45.07], [3.01, 5.92, 45.07], [1.62, 7.39, 43.52], [4.4, 4.46, 43.52], [3.0, 2.9, 42.07], [0.14, 5.93, 42.06], [1.53, 4.37, 40.61], [4.48, 7.48, 40.62], [3.01, 5.92, 39.07], [0.14, 2.89, 39.06], [4.48, 4.36, 37.51], [1.54, 7.48, 37.51], [0.14, 5.93, 36.07], [3.01, 2.9, 36.06], [4.42, 7.4, 34.62], [1.62, 4.43, 34.6], [0.09, 8.94, 32.95], [3.05, 5.9, 33.09], [1.84, 7.5, 31.57], [4.47, 4.51, 31.53], [5.59, 6.46, 30.33]], "relaxed_positions_A": [[2.86, 0.69, 7.6], [5.73, 2.74, 8.11], [4.2, 1.73, 8.38], [1.53, 1.73, 8.38], [2.86, 8.58, 9.05], [4.37, 0.25, 9.48], [1.36, 0.25, 9.48], [0.0, 4.03, 9.42], [2.86, 2.65, 9.21], [2.86, 7.09, 10.03], [5.73, 9.03, 10.49], [1.37, 4.74, 10.32], [4.36, 4.73, 10.32], [2.86, 3.7, 10.6], [1.55, 6.36, 11.1], [4.18, 6.36, 11.1], [5.73, 1.39, 11.54], [5.73, 7.39, 11.5], [2.86, 2.95, 12.39], [2.86, 5.92, 12.31], [1.32, 1.9, 12.68], [4.41, 1.9, 12.68], [0.0, 8.34, 13.2], [1.46, 0.3, 13.51], [4.27, 0.3, 13.51], [2.87, 4.53, 13.55], [0.0, 2.71, 13.57], [0.0, 7.24, 14.56], [2.87, 9.06, 14.59], [4.27, 4.84, 14.63], [1.46, 4.84, 14.63], [0.0, 3.8, 14.93], [4.42, 6.43, 15.47], [1.31, 6.43, 15.47], [2.87, 1.41, 15.72], [2.87, 7.48, 15.72], [0.0, 2.94, 16.66], [0.0, 5.94, 16.67], [4.18, 1.9, 16.92], [1.55, 1.9, 16.92], [2.87, 8.34, 17.45], [4.33, 0.3, 17.76], [1.4, 0.3, 17.76], [0.0, 4.53, 17.8], [2.87, 2.71, 17.82], [2.87, 7.24, 18.81], [0.0, 9.06, 18.84], [1.4, 4.84, 18.88], [4.33, 4.84, 18.88], [2.87, 3.8, 19.18], [1.55, 6.43, 19.72], [4.18, 6.43, 19.72], [0.0, 1.41, 19.97], [0.0, 7.48, 19.97], [2.87, 2.94, 20.91], [2.87, 5.94, 20.92], [1.31, 1.9, 21.17], [4.42, 1.9, 21.17], [0.0, 8.34, 21.7], [1.46, 0.3, 22.01], [4.27, 0.3, 22.01], [2.87, 4.53, 22.05], [0.0, 2.71, 22.07], [0.0, 7.24, 23.06], [2.87, 9.06, 23.09], [4.27, 4.84, 23.13], [1.46, 4.84, 23.13], [5.73, 3.78, 23.43], [4.41, 6.44, 23.95], [1.31, 6.43, 23.96], [2.88, 1.38, 24.32], [2.86, 7.49, 24.26], [5.73, 2.84, 25.12], [5.71, 5.93, 25.1], [4.18, 1.83, 25.53], [1.56, 1.83, 25.52], [2.86, 8.23, 26.07], [4.4, 0.23, 26.35], [1.43, 0.21, 26.32], [5.68, 4.48, 26.14], [2.86, 2.55, 26.58], [2.81, 7.16, 27.44], [5.71, 8.61, 27.28], [1.34, 4.78, 27.09], [4.32, 4.77, 27.16], [2.81, 4.01, 27.59], [1.48, 6.22, 28.24], [4.1, 6.21, 28.29], [5.66, 7.26, 28.52], [2.75, 5.17, 29.0], [2.86, 9.77, 7.6], [5.73, 11.82, 8.11], [4.2, 10.8, 8.38], [1.53, 10.8, 8.38], [2.86, 17.65, 9.05], [4.37, 9.32, 9.48], [1.36, 9.32, 9.48], [0.0, 13.1, 9.42], [2.86, 11.72, 9.21], [2.86, 16.16, 10.03], [5.73, 18.1, 10.49], [1.37, 13.81, 10.32], [4.36, 13.81, 10.32], [2.86, 12.77, 10.6], [1.55, 15.44, 11.1], [4.18, 15.43, 11.1], [5.73, 10.47, 11.54], [5.73, 16.46, 11.5], [2.86, 12.02, 12.39], [2.86, 14.99, 12.31], [1.32, 10.97, 12.68], [4.41, 10.97, 12.68], [0.0, 17.41, 13.2], [1.46, 9.37, 13.51], [4.27, 9.37, 13.51], [2.87, 13.6, 13.55], [0.0, 11.78, 13.57], [0.0, 16.32, 14.56], [2.87, 18.14, 14.59], [4.27, 13.91, 14.63], [1.46, 13.91, 14.63], [0.0, 12.87, 14.93], [4.42, 15.5, 15.47], [1.31, 15.5, 15.47], [2.87, 10.48, 15.72], [2.87, 16.55, 15.72], [0.0, 12.02, 16.66], [0.0, 15.02, 16.67], [4.18, 10.97, 16.92], [1.55, 10.97, 16.92], [2.87, 17.41, 17.45], [4.33, 9.37, 17.76], [1.4, 9.37, 17.76], [0.0, 13.6, 17.8], [2.87, 11.78, 17.82], [2.87, 16.32, 18.81], [0.0, 18.14, 18.84], [1.4, 13.91, 18.88], [4.33, 13.91, 18.88], [2.87, 12.87, 19.18], [1.55, 15.5, 19.72], [4.18, 15.5, 19.72], [0.0, 10.48, 19.97], [0.0, 16.55, 19.97], [2.87, 12.02, 20.91], [2.87, 15.02, 20.92], [1.31, 10.97, 21.17], [4.42, 10.97, 21.17], [0.0, 17.41, 21.7], [1.46, 9.37, 22.01], [4.27, 9.37, 22.01], [2.87, 13.6, 22.05], [0.0, 11.78, 22.07], [0.0, 16.32, 23.06], [2.87, 18.14, 23.09], [4.27, 13.91, 23.13], [1.46, 13.91, 23.13], [0.0, 12.85, 23.43], [4.42, 15.5, 23.95], [1.32, 15.51, 23.96], [2.88, 10.44, 24.34], [2.87, 16.56, 24.26], [0.02, 11.91, 25.14], [-0.0, 15.0, 25.1], [4.2, 10.89, 25.54], [1.57, 10.9, 25.56], [2.92, 17.33, 26.05], [4.34, 9.27, 26.36], [1.37, 9.28, 26.37], [0.07, 13.56, 26.14], [2.9, 11.64, 26.61], [3.0, 16.27, 27.43], [0.07, 17.78, 27.3], [1.5, 13.92, 27.06], [4.5, 13.84, 27.23], [2.96, 13.12, 27.58], [1.66, 15.34, 28.21], [4.28, 15.32, 28.31], [0.12, 16.35, 28.51], [2.93, 14.3, 28.99], [3.0, 14.99, 52.85], [1.28, 16.63, 52.62], [4.73, 1.26, 52.62], [3.01, 18.02, 51.11], [0.14, 14.99, 51.04], [4.46, 16.46, 49.5], [1.56, 1.44, 49.5], [0.14, 18.02, 48.05], [3.01, 15.0, 48.04], [4.4, 1.34, 46.59], [1.61, 16.55, 46.59], [0.14, 14.99, 45.04], [3.01, 18.01, 45.04], [1.62, 1.34, 43.49], [4.4, 16.55, 43.49], [3.0, 15.0, 42.04], [0.14, 18.02, 42.03], [1.53, 16.46, 40.59], [4.48, 1.43, 40.59], [3.01, 18.01, 39.04], [0.14, 14.99, 39.03], [4.48, 16.46, 37.48], [1.54, 1.43, 37.48], [0.14, 18.02, 36.04], [3.01, 15.0, 36.03], [4.4, 1.36, 34.52], [1.61, 16.59, 34.61], [0.22, 2.86, 32.92], [2.96, 18.04, 32.98], [1.69, 1.33, 31.25], [4.33, 16.55, 31.51], [0.42, 17.68, 29.93], [3.0, 8.94, 52.85], [1.28, 10.58, 52.62], [4.73, 13.36, 52.62], [3.01, 11.97, 51.11], [0.14, 8.95, 51.04], [4.46, 10.41, 49.5], [1.56, 13.53, 49.5], [0.14, 11.97, 48.05], [3.01, 8.95, 48.04], [4.4, 13.44, 46.59], [1.61, 10.51, 46.59], [0.14, 8.94, 45.04], [3.01, 11.97, 45.04], [1.62, 13.43, 43.49], [4.4, 10.5, 43.49], [3.0, 8.95, 42.04], [0.14, 11.97, 42.03], [1.53, 10.41, 40.59], [4.48, 13.53, 40.59], [3.01, 11.97, 39.04], [0.14, 8.94, 39.03], [4.48, 10.41, 37.48], [1.54, 13.53, 37.48], [0.14, 11.97, 36.04], [3.01, 8.95, 36.03], [4.38, 13.4, 34.63], [1.56, 10.46, 34.6], [0.05, 15.05, 33.12], [2.97, 11.94, 33.1], [1.79, 13.65, 31.67], [4.13, 10.38, 31.38], [0.09, 12.05, 31.17], [3.0, 2.89, 52.85], [1.28, 4.53, 52.62], [4.73, 7.31, 52.62], [3.01, 5.92, 51.11], [0.14, 2.9, 51.04], [4.46, 4.36, 49.5], [1.56, 7.48, 49.5], [0.14, 5.92, 48.05], [3.01, 2.9, 48.04], [4.4, 7.39, 46.59], [1.61, 4.46, 46.59], [0.14, 2.89, 45.04], [3.01, 5.92, 45.04], [1.62, 7.38, 43.49], [4.4, 4.45, 43.49], [3.0, 2.9, 42.04], [0.14, 5.92, 42.03], [1.53, 4.36, 40.59], [4.48, 7.48, 40.59], [3.01, 5.92, 39.04], [0.14, 2.89, 39.03], [4.48, 4.36, 37.48], [1.54, 7.48, 37.48], [0.14, 5.92, 36.04], [3.01, 2.9, 36.03], [4.43, 7.4, 34.6], [1.62, 4.43, 34.58], [0.12, 8.93, 32.95], [3.06, 5.89, 33.08], [1.85, 7.48, 31.54], [4.44, 4.48, 31.49], [5.6, 6.44, 30.35]], "largest_force_eV_per_A": 0.021}, "notes_on_the_results": {"known_limit": "Our DFT code often warns that a k-mesh, which is shifted off Γ, lacks the crystal's symmetry. For 107 bulk crystals with that warning, the HSE06 gaps were within 0.1 eV of VASP's. Its effect on the slabs is untested. ", "warnings": ["Cu₂ZnSiTe₄'s bare levels, and so the dipole, are those of its partly filled plane, and may be far from a real surface's. So may the line-up, where the crystals hardly bond."]}, "run_times": ["structure search with the learned potential PET-MAD and D3 (276 atoms): 819 s on 16 vCPUs (AMD EPYC).", "r²SCAN+rVV10 potentials and edges of a bulk crystal in our DFT code, 2 runs (8 to 18 atoms): 7 to 8 s each on 16 vCPUs (AMD EPYC).", "HSE06 band edges of a bulk crystal in our DFT code, 2 runs (8 to 18 atoms): 10 to 17 s each on 16 vCPUs (AMD EPYC).", "r²SCAN+rVV10 relaxation of a slab in our DFT code, 3 runs (96 to 276 atoms): 240 to 2,640 s each on 16 vCPUs (AMD EPYC).", "r²SCAN+rVV10 single point of a slab in our DFT code, 3 runs (96 to 276 atoms): 97 to 729 s each on 16 vCPUs (AMD EPYC, Intel Xeon)."]}